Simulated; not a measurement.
{"formula": "Zr4BTe4", "space_group": "C2/m", "property": "plasma frequency and Fermi velocity", "method": {"name": "r²SCAN", "program": "The DFT code and BoltzTraP2 26.3.1", "known_error": "In our tests on 28 metals, its plasma frequencies missed the measured ones by 13% in the median and were mostly too high, most of all in the magnets Fe and FeSn, at 1.7 and 2.6 times the measured."}, "notes": ["BoltzTraP2 interpolated the bands from 5408 irreducible k-points. The sums over the Fermi surface are at 300 K, without spin–orbit coupling. The plasma frequency is Drude's, unscreened. All electrons are taken to have one mean free path λ, which isn't calculated. Correlations that make electrons heavier are left out."], "caution": "Some of these results are doubtful; see the notes after them.", "values": {"plasma_frequency_eV": 2.1, "rms_fermi_velocity_1e5_m_per_s": 3.86, "resistivity_times_mean_free_path_1e-16_ohm_m2": 45.2, "lowest_plasma_frequency_eV": 0.85, "highest_plasma_frequency_eV": 3.4, "resistivity_times_mean_free_path_along_best_axis_1e-16_ohm_m2": 17.7, "resistivity_times_mean_free_path_along_worst_axis_1e-16_ohm_m2": 251}, "structure": {"cell": {"a": 13.587, "b": 3.824, "c": 10.005, "beta": 121.17}, "sites": [["Zr", "4i", 0.1699, 0, 0.2501], ["Zr", "4i", 0.4256, 0, 0.0792], ["B", "2a", 0, 0, 0], ["Te", "4i", 0.1901, 0, 0.8006], ["Te", "4i", 0.3955, 0, 0.5933]], "relaxed_in": "r²SCAN", "starting_structure": "a guess, made by putting other elements into another crystal's structure, and relaxing or resizing it with learned potentials"}, "ground_state": {"method": "r²SCAN", "program": "dft", "energy_above_hull_meV_per_atom": 9, "magnetic_order": "none"}, "notes_on_the_results": {"notes": ["The plasma frequency is 3.40 eV along b, 0.97 at 14° from [101] and 0.85 at 6° from [10−1], with a root mean square of 2.10. On their own k-mesh, these sums have 0.28 states per eV and atom at the Fermi level.", "The resistivity times λ is 17.7 × 10⁻¹⁶ Ω m² along b, 169 at 22° from [101] and 251 at 2° from [10−1], with a harmonic mean of 45.2.", "Its free electrons move almost only along one direction. Such a metal often opens a gap by a Peierls distortion, which needs a larger cell or less symmetry than the relaxation allows."]}, "run_times": {"this_property": ["r²SCAN single point with band energies, 11 runs (9 atoms, 200 k-points): from 11 s (bands at 111 k-points) to 46 s (bands at 1,802 k-points) on 16 vCPUs (AMD EPYC), summing to 4.7 min.", "BoltzTraP2, band interpolation and Boltzmann transport, 4 runs (9 atoms, 3 bands): from 4 s (111 irreducible k-points) to 24 s (2,017 irreducible k-points) on 4 vCPUs (AMD EPYC), summing to 36 s.", "BoltzTraP2, band interpolation and Boltzmann transport (9 atoms, 3 bands, 5,408 irreducible k-points): 96 s on 32 vCPUs (AMD EPYC).", "Together these used 2.1 vCPU-hours."]}}